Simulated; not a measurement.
{"reaction": "Nb(CH3O)5 + HCl → Nb(CH3O)4Cl + CH3OH", "what": "Protolysis in the gas: the Cl of HCl takes the place of CH3O on Nb, and that leaves with its H.", "about": "One reaction of two uncharged molecules in the gas. The first is a precursor for atomic layer or chemical vapour deposition, a fragment of one or the product of its earlier exchanges, and the other a co-reactant, etchant, by-product or radical that it may meet. Such reactions run where doses overlap, and are only analogues of those on a surface. The reaction was listed by rule, so the same pair may react faster in another way, and its molecules may never have been made. Each is taken as a monomer, though some, such as BH3 and many of Al's, dimerise. Formulas show which atoms are joined, and no multiple bonds.", "method": {"program": "PySCF 2.15.1, in Gaussian basis sets with density fitting. Elements beyond Kr have scalar-relativistic core potentials, and lighter ones no relativity.", "search": "The learned potential OrbMol-v2 searched each molecule's shapes, conformers and spins. It sought the path from random guesses with the bonds half made, and by drawing the free molecules together, and followed each saddle down on both sides. Isomers of one complex are taken to interconvert freely.", "structures": "The lowest few forms of each molecule and the lowest path's saddles were relaxed in ωB97X-D3(BJ), in def2-TZVP with def2-SVP on C and H. So were that path's intermediates, and the reactants' complex and the deepest one where the potential binds them by over 34 kJ/mol, in one whole spin. That functional also gave the harmonic vibrations (by finite differences), the dipoles, the Mayer bond orders and the Hirshfeld charges, whose free atoms are spherical, spin-restricted Hartree–Fock ones.", "energies": "Single points on those structures in def2-TZVPD, with no counterpoise correction. ωB97M-V is the main method, and each molecule has the spin that is lowest in it. Open shells are unrestricted, and so is a singlet saddle, pair's complex or molecule with a partly filled d shell, where ωB97X-D3(BJ) finds that lower. Those states were tested for stability only in that functional, from which the others start. The d⁰ molecules of Cr, Ru and Os were tested too, unless a doubt says otherwise, but are taken as open shells only where all four functionals prefer that by 8 kJ/mol or more, since exact exchange favours it. Other singlet molecules are restricted and untested. r²SCAN has no exact exchange, and usually puts barriers too low. Spin–orbit coupling is left out, but for the levels of free O, OH and halogen atoms, which are from separate first-order PBE0 runs in our DFT code.", "thermal_terms": "Ideal gases at 1 bar, of rigid rotors with unscaled harmonic vibrations, each in one conformer. The entropy of modes under about 100 cm⁻¹ is damped by Grimme's formula. All the methods share these terms.", "rates": "Transition-state theory from the free reactants over each saddle, with Eckart's tunnelling. That is in series with their meeting, as hard spheres 5 Å across, and with the products' parting, by detailed balance with such a meeting (or for a single product, with its falling apart at kT/h). They're forward rates, in the limit of high pressure, with any complex in a steady state. An error of 10 kJ/mol changes one eightfold at 300 °C. The shared entropies' error can be tenfold too, and isn't in the spread."}, "known_errors": ["Against measurements on small molecules, ωB97M-V missed three of our five marks. Its reaction enthalpies are off by 7 kJ/mol on average (8%) in 27 cases with no transition metal, which passed, and by 20 (24%) in 14 with one, which missed. Its 16 rates of abstraction are off threefold on average, which passed. Its 12 other rates are off twentyfold, and their changes between like cases by 106%, which missed. The worst are its only two of transition metals: Ti(NMe2)4 with NH3 is ten million times too slow, for no known reason, and Fe(CO)4 with H2, which changes spin, 20,000 times too fast. Its 20 activation energies are off by 7 kJ/mol (42%), which missed. In that order CCSD(T), which lacks that Ti case, is off by 6%, 16%, elevenfold, eightfold and 21%. Four more cases have no calculated rate. Nearly all the rates are of silanes and germanes, and none is of Mo, W, Ru, Rh or Ir, nor of an exchange between centres, a silylation, an addition to an oxo or a transfer of O.", "In 47 random cases with a rate, most of them small, a separate search from other random starts gave one over ten times higher in 1 (2%), by 300,000 times, and over ten times lower in 2.", "DFT refines only the potential's lowest saddle for a stage, unless that fails. "], "molecules": {"Nb(CH3O)5": {"spin": "singlet", "reacting_bonds": ["Nb–O 1.90 Å, order 0.96"], "charges_e": ["Nb +1.00"], "dipole_D": 1.19, "symmetry_number": 1}, "HCl": {"spin": "singlet", "reacting_bonds": ["H–Cl 1.28 Å, order 0.99"], "dipole_D": 1.26, "symmetry_number": 1}, "Nb(CH3O)4Cl": {"spin": "singlet", "reacting_bonds": ["Nb–Cl 2.39 Å, order 0.84"], "charges_e": ["Nb +0.94"], "dipole_D": 2.16, "symmetry_number": 2}, "CH3OH": {"spin": "singlet", "reacting_bonds": ["H–O 0.96 Å, order 0.98"], "dipole_D": 1.78, "symmetry_number": 1}}, "reaction_enthalpy_at_298_K_kJ_mol": {"ωB97M-V": -33.2, "PW6B95-D3(BJ)": -39.0, "PBE0-D3(BJ)": -40.6, "r²SCAN-D4": -35.1, "range": "7.4 kJ/mol, 20% of their mean size", "signs": "agree"}, "of_which_zero_point_kJ_mol": 12.2, "reaction_entropy_at_298_K_J_mol_K": 11.3, "ωB97M-V_reaction_free_energy_at_1_bar_kJ_mol": {"100 °C": -37.7, "200 °C": -39.1, "300 °C": -40.4, "400 °C": -41.7}, "paths": [{"whole_spin": "singlet", "tries": 224, "path": "The lowest found. A lower one may exist.", "stages": [{"saddle_between": "the reactants' complex and the products' complex, by descents in DFT", "imaginary_mode_cm-1": "21i", "enthalpy_over_the_free_reactants_at_298_K_kJ_mol": {"ωB97M-V": -27.0, "PW6B95-D3(BJ)": -23.3, "PBE0-D3(BJ)": -33.4, "r²SCAN-D4": -32.7, "range": "10.1 kJ/mol, 35% of their mean size", "signs": "agree"}, "of_which_zero_point_kJ_mol": 8.8, "entropy_at_298_K_J_mol_K": -151.6, "parting": ["Nb–O 2.13 Å, order 0.49", "H–Cl 1.65 Å, order 0.50"], "forming": ["Nb–Cl 3.91 Å, order 0.09", "H–O 1.12 Å, order 0.54"], "charge_on_the_first_reactants_atoms_e": 0.35, "structure_Å": "Nb 0.00 0.00 0.00; C -2.84 1.18 -0.43; H -2.64 1.18 -1.52; H -3.66 0.48 -0.21; H -3.14 2.19 -0.12; O -1.67 0.81 0.26; C 0.50 0.47 -3.10; H 1.58 0.61 -2.97; H 0.05 1.39 -3.50; H 0.29 -0.36 -3.79; O -0.11 0.19 -1.84; C 2.21 1.34 1.80; H 2.80 0.42 1.90; H 1.99 1.75 2.80; H 2.77 2.06 1.19; O 0.98 1.04 1.16; C 2.03 -2.19 -1.05; H 1.47 -2.98 -0.53; H 1.64 -2.08 -2.08; H 3.10 -2.45 -1.09; O 1.87 -0.97 -0.32; C -1.77 -2.30 0.96; H -1.61 -2.98 1.81; H -2.16 -2.88 0.11; H -2.52 -1.54 1.25; O -0.55 -1.69 0.62; Cl 3.55 0.96 -1.35; H 2.61 -0.23 -0.70"}], "lowest_complexes_found": [{"what": "the products' complex", "enthalpy_over_the_free_reactants_at_298_K_kJ_mol": {"ωB97M-V": -98.9, "PW6B95-D3(BJ)": -97.5, "PBE0-D3(BJ)": -97.6, "r²SCAN-D4": -97.5, "range": "1.4 kJ/mol, 1% of their mean size", "signs": "agree"}, "entropy_at_298_K_J_mol_K": -150.0, "parting": ["Nb–O 2.36 Å, order 0.30", "H–Cl 2.37 Å, order 0.06"], "forming": ["Nb–Cl 2.48 Å, order 0.80", "H–O 0.97 Å, order 0.91"], "charge_on_the_first_reactants_atoms_e": 0.16}, {"what": "the reactants' complex", "enthalpy_over_the_free_reactants_at_298_K_kJ_mol": {"ωB97M-V": -29.2, "PW6B95-D3(BJ)": -28.4, "PBE0-D3(BJ)": -33.3, "r²SCAN-D4": -34.3, "range": "5.9 kJ/mol, 19% of their mean size", "signs": "agree"}, "entropy_at_298_K_J_mol_K": -136.3, "parting": ["Nb–O 1.96 Å, order 0.73", "H–Cl 1.32 Å, order 0.89"], "forming": ["Nb–Cl 4.06 Å, order 0.05", "H–O 1.70 Å, order 0.07"], "charge_on_the_first_reactants_atoms_e": 0.1}]}], "rates": {"°C": [100, 200, 300, 400], "log10_rate_constant_cm3_per_molecule_and_s": {"ωB97M-V": [-10.6, -11.3, -11.7, -12.0], "PW6B95-D3(BJ)": [-11.1, -11.7, -12.1, -12.3], "PBE0-D3(BJ)": [-9.9, -10.6, -11.2, -11.5], "r²SCAN-D4": [-10.0, -10.7, -11.2, -11.6], "range": [1.2, 1.1, 0.9, 0.8]}, "ωB97M-V_log10_chance_per_collision": [-1.2, -1.9, -2.4, -2.7], "ωB97M-V_limited_at_300_°C_by": "a saddle", "ωB97M-V_tunnelling_factor_at_the_highest_saddle": [1.0, 1.0, 1.0, 1.0]}, "doubts": ["Some of these results are doubtful; see the notes after them."], "notes_on_the_results": {"doubts": ["Its highest saddle lies below the free reactants in electronic energy, where transition-state theory overstates the rate. No barrier was sought on the way into the complex before it."]}, "run_times": ["search over shapes, conformers and spins, with the learned potential OrbMol-v2 (26 atoms): 207 s on 16 vCPUs (AMD EPYC).", "ωB97X-D3(BJ) relaxations and vibrations, and single points in four functionals, in PySCF, 2 runs (22 to 26 atoms): 2,175 to 2,315 s each on 16 vCPUs (AMD EPYC).", "search over shapes, conformers and spins, with the learned potential OrbMol-v2, 3 runs (2 to 22 atoms): 10 to 122 s each on 4 vCPUs (AMD EPYC).", "ωB97X-D3(BJ) relaxations and vibrations, and single points in four functionals, in PySCF, 2 runs (2 to 6 atoms): 8 to 31 s each on 4 vCPUs (AMD EPYC).", "search for a reaction's path, with the learned potential OrbMol-v2, 2 runs (28 atoms): 1,676 to 2,132 s each on 16 vCPUs (AMD EPYC).", "ωB97X-D3(BJ) saddle search and vibrations, and single points in four functionals, in PySCF (28 atoms): 13,100 s on 16 vCPUs (AMD EPYC).", "ωB97X-D3(BJ) relaxation of a complex, its vibrations, and single points in four functionals, in PySCF, 2 runs (28 atoms): 3,501 to 3,647 s each on 16 vCPUs (AMD EPYC)."]}